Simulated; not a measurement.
{"series": "The cleavage of zinc-blende AlSb", "what_changes": "the plane", "about": "These values are gathered from the members' own records, and the series may have further members that aren't given here. A pair of members is compared in the methods that have both. The methods disagree on it if two put it in opposite orders, each by more than any stated margin, and it's otherwise too close to tell if one is within that margin. Signs are counted likewise. A percentage is null where the mean size is within the margin. Agreement between methods doesn't show that they're right.", "quantities": [{"quantity": "the lowest relaxed work of separation, in J/m²", "methods_and_checks": ["The work of separation is the energy to part the crystal at a cut, per unit area, and so is the sum of the two new faces' energies. The rigid one moves the two sides apart with no atom relaxed, and the traction is its slope with the opening. r²SCAN relaxed a member in VASP 6.6.1 (a patched build), and any other functional is a single point on its structures, strained to its own lattice but for HSE06 and r²SCAN+rVV10. On the cases calculated so far, the main method missed its check against published measurements, most of them taken from abstracts or at second hand: Griffith's toughness was off by 31% (0.18 MPa√m) at the median of 37 measured planes of brittle crystals, and too low in 25, and the order was right in 92% of the pairs whose measurements differ by over 30%. The plane of lowest toughness was one that is seen to cleave most readily in 36 of 47 crystals."], "members": [{"member": "(1 1 1)", "note": "Even in the plane's own cell, the clean faces are a reconstruction that the search found, and which may need heat to form. Relaxed as they were cut, their work without spin is 0.29 J/m², or 14%, higher. The cut's two faces differ, and charge or a field can pass between them through so thin a slab. The work may then depend on its thickness. The rigid cut has no gap, as is usual for a polar cut, whose work may be much lower with a stepped cut in a larger cell than was searched. HSE06 ended with another total moment than r²SCAN's, so its value may be another state's.", "r2SCAN": 1.555, "PBEsol": 1.45, "r2SCAN+rVV10": 1.752, "HSE06": 1.507}, {"member": "(1 0 0)", "note": "The narrow slab relaxed without the dipole correction, though its faces' levels differ by 1.6 eV. With it its ions would move a little, and those levels with them. Even in the plane's own cell, the clean faces are a reconstruction that the search found, and which may need heat to form. Relaxed as they were cut, their work without spin is 0.35 J/m², or 12%, higher. The cut's two faces differ, and charge or a field can pass between them through so thin a slab. The work may then depend on its thickness. The rigid cut has no gap, as is usual for a polar cut, whose work may be much lower with a stepped cut in a larger cell than was searched.", "r2SCAN": 1.76, "PBEsol": 1.605, "r2SCAN+rVV10": 1.963, "HSE06": 1.699}, {"member": "(1 1 0)", "r2SCAN": 1.304, "PBEsol": 1.267, "r2SCAN+rVV10": 1.523, "HSE06": 1.252}], "agreement": {"margin": 0.03, "all methods": {"on_each_member's_sign": {"agree": 3, "disagree": 0}, "on_each_pair's_order": {"agree": 3, "disagree": 0}}, "PBEsol against r2SCAN": {"on_each_member's_sign": {"agree": 3, "disagree": 0}, "on_each_pair's_order": {"agree": 3, "disagree": 0}, "mean_difference": -0.099, "mean_absolute_difference_as_percent_of_the_mean_size": 6.4, "mean_absolute_difference_in_changes_between_members_as_percent_of_their_mean_size": 25.9}, "r2SCAN+rVV10 against r2SCAN": {"on_each_member's_sign": {"agree": 3, "disagree": 0}, "on_each_pair's_order": {"agree": 3, "disagree": 0}, "mean_difference": 0.206, "mean_absolute_difference_as_percent_of_the_mean_size": 13.4, "mean_absolute_difference_in_changes_between_members_as_percent_of_their_mean_size": 4.8}, "HSE06 against r2SCAN": {"on_each_member's_sign": {"agree": 3, "disagree": 0}, "on_each_pair's_order": {"agree": 3, "disagree": 0}, "mean_difference": -0.0537, "mean_absolute_difference_as_percent_of_the_mean_size": 3.5, "mean_absolute_difference_in_changes_between_members_as_percent_of_their_mean_size": 2.9}}}, {"quantity": "the rigid work of separation, in J/m²", "methods_and_checks": ["The work of separation is the energy to part the crystal at a cut, per unit area, and so is the sum of the two new faces' energies. The rigid one moves the two sides apart with no atom relaxed, and the traction is its slope with the opening. r²SCAN relaxed a member in VASP 6.6.1 (a patched build), and any other functional is a single point on its structures, strained to its own lattice but for HSE06 and r²SCAN+rVV10. On the cases calculated so far, the main method missed its check against published measurements, most of them taken from abstracts or at second hand: Griffith's toughness was off by 31% (0.18 MPa√m) at the median of 37 measured planes of brittle crystals, and too low in 25, and the order was right in 92% of the pairs whose measurements differ by over 30%. The plane of lowest toughness was one that is seen to cleave most readily in 36 of 47 crystals."], "members": [{"member": "(1 1 1)", "note": "Even in the plane's own cell, the clean faces are a reconstruction that the search found, and which may need heat to form. Relaxed as they were cut, their work without spin is 0.29 J/m², or 14%, higher. The cut's two faces differ, and charge or a field can pass between them through so thin a slab. The work may then depend on its thickness. The rigid cut has no gap, as is usual for a polar cut, whose work may be much lower with a stepped cut in a larger cell than was searched. HSE06 ended with another total moment than r²SCAN's, so its value may be another state's.", "r2SCAN": 2.22, "PBEsol": 2.2, "r2SCAN+rVV10": 2.42}, {"member": "(1 0 0)", "note": "The narrow slab relaxed without the dipole correction, though its faces' levels differ by 1.6 eV. With it its ions would move a little, and those levels with them. Even in the plane's own cell, the clean faces are a reconstruction that the search found, and which may need heat to form. Relaxed as they were cut, their work without spin is 0.35 J/m², or 12%, higher. The cut's two faces differ, and charge or a field can pass between them through so thin a slab. The work may then depend on its thickness. The rigid cut has no gap, as is usual for a polar cut, whose work may be much lower with a stepped cut in a larger cell than was searched.", "r2SCAN": 3.16, "PBEsol": 3.05, "r2SCAN+rVV10": 3.36}, {"member": "(1 1 0)", "r2SCAN": 2.15, "PBEsol": 2.09, "r2SCAN+rVV10": 2.36}], "agreement": {"margin": 0.03, "all methods": {"on_each_member's_sign": {"agree": 3, "disagree": 0}, "on_each_pair's_order": {"agree": 3, "disagree": 0}}, "PBEsol against r2SCAN": {"on_each_member's_sign": {"agree": 3, "disagree": 0}, "on_each_pair's_order": {"agree": 3, "disagree": 0}, "mean_difference": -0.0633, "mean_absolute_difference_as_percent_of_the_mean_size": 2.5, "mean_absolute_difference_in_changes_between_members_as_percent_of_their_mean_size": 8.9}, "r2SCAN+rVV10 against r2SCAN": {"on_each_member's_sign": {"agree": 3, "disagree": 0}, "on_each_pair's_order": {"agree": 3, "disagree": 0}, "mean_difference": 0.203, "mean_absolute_difference_as_percent_of_the_mean_size": 8.1, "mean_absolute_difference_in_changes_between_members_as_percent_of_their_mean_size": 1.0}}}, {"quantity": "the peak of the rigid traction, in GPa", "methods_and_checks": ["The work of separation is the energy to part the crystal at a cut, per unit area, and so is the sum of the two new faces' energies. The rigid one moves the two sides apart with no atom relaxed, and the traction is its slope with the opening. r²SCAN relaxed a member in VASP 6.6.1 (a patched build), and any other functional is a single point on its structures, strained to its own lattice but for HSE06 and r²SCAN+rVV10. On the cases calculated so far, the main method missed its check against published measurements, most of them taken from abstracts or at second hand: Griffith's toughness was off by 31% (0.18 MPa√m) at the median of 37 measured planes of brittle crystals, and too low in 25, and the order was right in 92% of the pairs whose measurements differ by over 30%. The plane of lowest toughness was one that is seen to cleave most readily in 36 of 47 crystals."], "members": [{"member": "(1 1 1)", "note": "Even in the plane's own cell, the clean faces are a reconstruction that the search found, and which may need heat to form. Relaxed as they were cut, their work without spin is 0.29 J/m², or 14%, higher. The cut's two faces differ, and charge or a field can pass between them through so thin a slab. The work may then depend on its thickness. The rigid cut has no gap, as is usual for a polar cut, whose work may be much lower with a stepped cut in a larger cell than was searched. HSE06 ended with another total moment than r²SCAN's, so its value may be another state's.", "r2SCAN": 13.1, "PBEsol": 12.6, "r2SCAN+rVV10": 13.6}, {"member": "(1 0 0)", "note": "The narrow slab relaxed without the dipole correction, though its faces' levels differ by 1.6 eV. With it its ions would move a little, and those levels with them. Even in the plane's own cell, the clean faces are a reconstruction that the search found, and which may need heat to form. Relaxed as they were cut, their work without spin is 0.35 J/m², or 12%, higher. The cut's two faces differ, and charge or a field can pass between them through so thin a slab. The work may then depend on its thickness. The rigid cut has no gap, as is usual for a polar cut, whose work may be much lower with a stepped cut in a larger cell than was searched.", "r2SCAN": 20.7, "PBEsol": 19.0, "r2SCAN+rVV10": 21.0}, {"member": "(1 1 0)", "r2SCAN": 13.0, "PBEsol": 12.6, "r2SCAN+rVV10": 13.4}], "agreement": {"margin": 0.3, "all methods": {"on_each_member's_sign": {"agree": 3, "disagree": 0}, "on_each_pair's_order": {"agree": 2, "disagree": 0, "too_close_to_tell": 1}}, "PBEsol against r2SCAN": {"on_each_member's_sign": {"agree": 3, "disagree": 0}, "on_each_pair's_order": {"agree": 2, "disagree": 0, "too_close_to_tell": 1}, "mean_difference": -0.867, "mean_absolute_difference_as_percent_of_the_mean_size": 5.6, "mean_absolute_difference_in_changes_between_members_as_percent_of_their_mean_size": 16.9}, "r2SCAN+rVV10 against r2SCAN": {"on_each_member's_sign": {"agree": 3, "disagree": 0}, "on_each_pair's_order": {"agree": 2, "disagree": 0, "too_close_to_tell": 1}, "mean_difference": 0.4, "mean_absolute_difference_as_percent_of_the_mean_size": 2.6, "mean_absolute_difference_in_changes_between_members_as_percent_of_their_mean_size": 2.6}}}, {"quantity": "Griffith's toughness at its least, in MPa√m", "methods_and_checks": ["The work of separation is the energy to part the crystal at a cut, per unit area, and so is the sum of the two new faces' energies. The rigid one moves the two sides apart with no atom relaxed, and the traction is its slope with the opening. r²SCAN relaxed a member in VASP 6.6.1 (a patched build), and any other functional is a single point on its structures, strained to its own lattice but for HSE06 and r²SCAN+rVV10. On the cases calculated so far, the main method missed its check against published measurements, most of them taken from abstracts or at second hand: Griffith's toughness was off by 31% (0.18 MPa√m) at the median of 37 measured planes of brittle crystals, and too low in 25, and the order was right in 92% of the pairs whose measurements differ by over 30%. The plane of lowest toughness was one that is seen to cleave most readily in 36 of 47 crystals."], "members": [{"member": "(1 1 1)", "note": "Even in the plane's own cell, the clean faces are a reconstruction that the search found, and which may need heat to form. Relaxed as they were cut, their work without spin is 0.29 J/m², or 14%, higher. The cut's two faces differ, and charge or a field can pass between them through so thin a slab. The work may then depend on its thickness. The rigid cut has no gap, as is usual for a polar cut, whose work may be much lower with a stepped cut in a larger cell than was searched. HSE06 ended with another total moment than r²SCAN's, so its value may be another state's.", "r2SCAN": 0.373}, {"member": "(1 0 0)", "note": "The narrow slab relaxed without the dipole correction, though its faces' levels differ by 1.6 eV. With it its ions would move a little, and those levels with them. Even in the plane's own cell, the clean faces are a reconstruction that the search found, and which may need heat to form. Relaxed as they were cut, their work without spin is 0.35 J/m², or 12%, higher. The cut's two faces differ, and charge or a field can pass between them through so thin a slab. The work may then depend on its thickness. The rigid cut has no gap, as is usual for a polar cut, whose work may be much lower with a stepped cut in a larger cell than was searched.", "r2SCAN": 0.38}, {"member": "(1 1 0)", "r2SCAN": 0.327}]}]}